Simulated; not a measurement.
{"material": "Pm-3m TbHg(100) on Cmc2₁ Rb₂Se₃(010)", "family": "metals on semiconductors and insulators", "design": {"substrate": "Rb2Se3", "film": "TbHg", "fit": 1}, "method": "One abrupt interface between two stoichiometric slabs in vacuum, at 0 K, with the film strained to the substrate. Indices are on the axes of each space group's standard setting. Each crystal was relaxed beforehand in r²SCAN+rVV10 in VASP. The learned potential PET-MAD ranked its faces and endings, and with D3 chose the arrangement, and but for magnetic metals and some other magnets set the film's thinning and inner displacements and each slab's far face, which DFT holds as they are. r²SCAN+rVV10 in our DFT code (PAW, 480 eV, dipole correction) relaxed up to 6 Å on each side of the interface, and the same atoms of each slab alone, for up to three pairs of endings. The values are those of the pair with the highest work of separation less the cost of its two cuts, which is the potential's less what the bare slabs gain in DFT. Band edges are those of the unstrained bulk crystals in HSE06, plus any spin–orbit shift from r²SCAN in VASP, lined up by the atoms' potentials in each slab's middle, and followed to the interface along any field there.", "check_against_measurements": {"summary": "The barriers were compared with published measurements on 249 pairs, whatever face was measured and with a pair's two barriers related by its measured gap, and were 0.45 eV off for electrons and 0.53 for holes (root mean square), with the largest misses on wide gaps. Their differences between two substrates under one metal beat predicting none, though for electrons only narrowly without the gaps of over 5 eV, but those between two metals on one substrate didn't: they were 0.44 eV off against 0.38, though 70% of those measured at 0.2 eV or more had the right sign. The works were compared with those of 62 pairs, mostly from liquid drops on ceramics or glass and then raised by 28% (the median by which the solid metals' calculated surface energies exceed their liquids' measured surface tensions), and were 0.76 J/m² too high on average, most of all on nitrides, SiC and diamond, and their differences were worse than predicting none (1.04 against 0.54 J/m²). The dipole is unchecked. Where two metals' barriers were calculated to differ by 0.65 eV or more, the measured difference was typically a third of that, so a ranking of metals is the calculation's, and may not hold in real contacts. The 25 electron barriers that were calculated at 0.6 eV or less, with 1.5 eV or more for holes, were 0.5 eV too low on average. About a fifth of the library was added after this comparison: most of its magnets, ordered alloys and semimetals, every crystal of over 24 atoms, and those with Pr, Nd or a noble gas. Eleven electron barriers with those metals, seven of them Cr's, were then 0.77 eV off, or 0.43 without Cr on BN, which was 2.2 eV too low. Three more were stopped unfinished.", "properties": {"electron barrier": {"bar": "missed, with an error in a change of substrate of 0.63 eV, against a bar of 0.40 and 1.31 for predicting no change", "least_change_taken_as_resolved": "0.65 eV"}, "hole barrier": {"bar": "missed, with an error in a change of substrate of 0.80 eV, against a bar of 0.40 and 1.71 for predicting no change", "least_change_taken_as_resolved": "0.8 eV"}}, "failed": {"a barrier's change between two metals on one substrate": "an error of 0.44 eV, against a bar of 0.40 and 0.38 for predicting no change", "work of separation": "an error in a change of 1.04 J/m², against a bar of 0.45 and 0.54 for predicting no change"}}, "known_limit": "Against measurements of liquid metals on crystals with a gap, this method's works of separation did worse than predicting no change. They are those of ideal, clean faces, and can be many times the measured ones, above all on diamond, SiC and nitrides. Where our DFT code holds a lanthanide's 4f shell in the core, it uses pslibrary's PAW files with an added f projector. That projector was set by agreement with VASP, so a repeat in VASP isn't wholly independent.", "warnings": ["The 4f electrons of Tb are held in the core, as for a trivalent atom, by pslibrary's PAW files with an added f projector that was set by agreement with VASP.", "Nothing tests how far the two crystals would react in time, or whether this interface could be grown. Other faces, endings or oxygen contents can give very different values."], "caution": "Some of these results are doubtful; see the notes after them.", "substrate": {"formula": "Rb2Se3", "space_group": "Cmc2_1", "lattice_lengths_A": [7.808, 10.818, 7.88], "face": "(010)", "cells_in_the_ending": 1, "outer_planes_before_relaxing": "Rb₂, Se₂ at 0.9 Å, Se at 1.5 Å, Se at 2.3 Å", "on_the_relaxed_bare_face": "each element's outermost atom lies at a depth of 0.0 Å for Rb and 0.7 Å for Se", "hse06_gap_eV": 1.54, "r2scan_rvv10_gap_without_spin_orbit_coupling_eV": 0.94, "spin_orbit_coupling_included": true, "bare_ionisation_energy_eV": 3.64, "bare_electron_affinity_eV": 2.1}, "film": {"formula": "TbHg", "space_group": "Pm-3m", "lattice_lengths_A": [3.695, 3.695, 3.695], "face": "(100)", "cells_in_the_ending": 1, "outer_planes_before_relaxing": "Hg, Tb at 1.8 Å", "on_the_relaxed_bare_face": "each element's outermost atom lies at a depth of 0.0 Å for Hg and 1.7 Å for Tb", "note": "The lattice lengths are the unstrained crystal's, and the bare levels the strained film's.", "bare_work_function_eV": 4.37}, "fit": "9 cells of TbHg(100) on 2 of Rb₂Se₃(010), with [001] along [10-1], in 123.1 Å² and 172 atoms; the film is strained by +0.5% and −0.4% in the plane and +0.0% along its normal", "values": {"electron_barrier_eV": 0.32, "hole_barrier_eV": 1.22, "work_of_separation_J_per_m2": 0.79, "shortest_distance_across_A": 2.71, "interface_dipole_eV": 1.95}, "standard_errors": {"electron_barrier_eV": 0.2, "hole_barrier_eV": 0.2, "interface_dipole_eV": 0.2}, "definitions": {"electron_barrier_eV": "The substrate's conduction edge less the Fermi level.", "hole_barrier_eV": "The Fermi level less the substrate's valence edge.", "work_of_separation_J_per_m2": "The energy to part the interface into two relaxed slabs, with the film still strained.", "shortest_distance_across_A": "The shortest distance between an atom of the substrate and one of the film.", "interface_dipole_eV": "How far joining raises the film's levels against the substrate's, from where a common vacuum level puts them.", "standard_errors": "Rough allowances for tied endings, a field in a slab, charge in r²SCAN's bands or a semimetal's gap on the k-mesh. They aren't statistical, and leave out the method's own error."}, "search": ["the learned potential PET-MAD, with D3's dispersion, relaxed 32 placings of 2 pairs of endings, and has a work of separation of 0.56 J/m² for this one", "Rb₂Se₃ ends, before relaxing and in one cell of its face, in Rb₂, Se₂ at 0.9 Å, Se at 1.5 Å, Se at 2.3 Å", "TbHg ends, before relaxing and in one cell of its face, in Hg, Tb at 1.8 Å", "the potential has no spin, and was given Y in place of Tb"], "other_endings": [], "bonding": "shortest distance across 2.71 Å (Hg–Se, the film's atom first); contacts within 1.17 times their covalent radii and 0.7 Å of both atoms' shortest: Hg–Se 2.4 per nm² at 2.71–2.91 Å, Tb–Se 2.4 per nm² at 2.75–2.91 Å, Hg–Rb 6.5 per nm² at 3.26–4.00 Å", "structure": {"cell_A": [[7.808, 7.88, 0.0], [-7.808, 7.88, 0.0], [0.0, 0.0, 53.76]], "symbols": "Rb Rb Se Se Se Se Se Se Rb Rb Rb Rb Se Se Se Se Se Se Rb Rb Rb Rb Se Se Se Se Se Se Rb Rb Rb Rb Se Se Se Se Se Se Rb Rb Rb Rb Se Se Se Se Se Se Rb Rb Rb Rb Se Se Se Se Se Se Rb Rb Rb Rb Se Se Se Se Se Se Rb Rb Rb Rb Se Se Se Se Se Se Rb Rb Rb Rb Se Se Se Se Se Se Rb Rb Rb Rb Se Se Se Se Se Se Rb Rb Tb Hg Tb Hg Tb Hg Tb Hg Tb Hg Tb Hg Tb Hg Tb Hg Tb Hg Tb Hg Tb Hg Tb Hg Tb Hg Tb Hg Tb Hg Tb Hg Tb Hg Tb Hg Tb Hg Tb Hg Tb Hg Tb Hg Tb Hg Tb Hg Tb Hg Tb Hg Tb Hg Tb Hg Tb Hg Tb Hg Tb Hg Tb Hg Tb Hg Tb Hg Tb Hg Tb Hg", "substrate_atoms": 100, "positions_from_the_learned_potential_A": [[-3.91, 7.72, 6.7], [-0.01, 2.42, 6.78], [-1.89, 13.03, 7.43], [1.89, 5.15, 7.43], [0.0, 6.53, 7.91], [-3.91, 10.5, 8.77], [-2.02, 9.11, 9.28], [-5.8, 9.11, 9.28], [3.9, 6.13, 10.07], [-0.0, 3.98, 10.27], [0.0, 0.0, 11.94], [-3.9, 10.1, 12.16], [2.03, 5.16, 12.86], [-2.03, 13.04, 12.86], [3.9, 6.56, 13.39], [-0.0, 2.62, 14.21], [-5.94, 9.1, 14.74], [-1.87, 9.1, 14.74], [-0.0, 6.16, 15.44], [3.9, 3.94, 15.66], [-3.9, 7.88, 17.35], [0.0, 2.22, 17.57], [-1.87, 13.04, 18.27], [1.87, 5.16, 18.27], [0.0, 6.56, 18.8], [-3.9, 10.5, 19.62], [-2.03, 9.1, 20.15], [-5.77, 9.1, 20.15], [3.9, 6.16, 20.85], [-0.0, 3.94, 21.07], [0.0, 0.0, 22.76], [-3.9, 10.1, 22.97], [2.03, 5.16, 23.68], [-2.03, 13.04, 23.68], [3.9, 6.56, 24.21], [-0.0, 2.62, 25.03], [-5.94, 9.1, 25.55], [-1.87, 9.1, 25.55], [-0.0, 6.16, 26.26], [3.9, 3.94, 26.48], [-3.99, 7.87, 28.03], [0.11, 2.12, 28.42], [-1.77, 13.23, 29.0], [1.78, 5.21, 29.02], [-0.09, 6.57, 29.6], [-3.4, 10.53, 30.11], [-1.4, 8.59, 33.16], [-5.24, 9.53, 31.3], [3.84, 5.65, 31.54], [-0.2, 3.85, 31.55], [3.9, 7.72, 6.7], [-0.01, 10.3, 6.78], [-1.89, 5.15, 7.43], [1.89, 13.03, 7.43], [0.0, 14.41, 7.91], [3.9, 10.5, 8.77], [5.79, 9.11, 9.28], [2.01, 9.11, 9.28], [-3.9, 6.13, 10.07], [-0.0, 11.86, 10.27], [-0.0, 7.88, 11.94], [3.9, 10.1, 12.16], [2.03, 13.04, 12.86], [-2.03, 5.16, 12.86], [-3.9, 6.56, 13.39], [-0.0, 10.5, 14.21], [1.87, 9.1, 14.74], [5.94, 9.1, 14.74], [-0.0, 14.04, 15.44], [-3.9, 3.94, 15.66], [3.9, 7.88, 17.35], [-0.0, 10.1, 17.57], [-1.87, 5.16, 18.27], [1.87, 13.04, 18.27], [0.0, 14.44, 18.8], [3.9, 10.5, 19.62], [5.77, 9.1, 20.15], [2.03, 9.1, 20.15], [-3.9, 6.16, 20.85], [-0.0, 11.82, 21.07], [-0.0, 7.88, 22.76], [3.9, 10.1, 22.97], [2.03, 13.04, 23.68], [-2.03, 5.16, 23.68], [-3.9, 6.56, 24.21], [-0.0, 10.5, 25.03], [1.87, 9.1, 25.55], [5.94, 9.1, 25.55], [-0.0, 14.04, 26.26], [-3.9, 3.94, 26.48], [3.86, 7.97, 28.25], [-0.12, 10.02, 28.4], [-1.99, 5.22, 29.04], [1.97, 12.95, 29.14], [0.18, 14.45, 29.65], [3.87, 10.34, 30.92], [5.74, 8.9, 31.32], [1.96, 8.97, 31.26], [-3.88, 6.46, 31.58], [-0.15, 11.65, 31.58], [0.96, 6.67, 47.06], [3.56, 6.68, 45.4], [0.96, 6.67, 43.43], [3.56, 6.68, 41.62], [0.96, 6.68, 39.78], [3.56, 6.67, 38.01], [0.91, 6.78, 36.14], [3.55, 6.66, 34.69], [3.56, 9.3, 47.06], [6.16, 9.3, 45.4], [3.56, 9.3, 43.43], [6.16, 9.3, 41.62], [3.56, 9.3, 39.78], [6.19, 9.29, 38.05], [3.56, 9.32, 36.15], [6.05, 9.23, 34.13], [-1.64, 4.04, 47.06], [0.96, 4.05, 45.4], [-1.64, 4.05, 43.43], [0.96, 4.05, 41.62], [-1.64, 4.05, 39.78], [0.93, 4.07, 37.98], [-1.64, 3.85, 36.12], [1.03, 4.19, 34.62], [3.56, 4.04, 47.06], [-1.65, 11.93, 45.4], [3.56, 4.05, 43.43], [-1.64, 11.93, 41.62], [3.56, 4.05, 39.78], [-1.61, 11.93, 37.94], [3.57, 3.99, 36.19], [-1.75, 12.19, 34.54], [6.17, 6.67, 47.06], [0.96, 14.56, 45.4], [6.16, 6.67, 43.43], [0.96, 14.56, 41.62], [6.16, 6.68, 39.78], [1.0, 14.55, 37.91], [6.22, 6.8, 36.15], [0.9, 14.49, 34.31], [0.96, 1.42, 47.06], [-4.25, 9.3, 45.4], [0.96, 1.42, 43.43], [-4.25, 9.3, 41.62], [0.96, 1.42, 39.78], [-4.25, 9.25, 37.95], [1.01, 1.39, 35.95], [-4.42, 9.59, 33.95], [-1.64, 9.3, 47.06], [0.96, 9.3, 45.4], [-1.64, 9.3, 43.43], [0.96, 9.3, 41.62], [-1.64, 9.3, 39.78], [0.9, 9.35, 37.97], [-1.7, 9.33, 35.76], [1.41, 9.23, 34.04], [0.96, 11.92, 47.06], [3.56, 11.93, 45.4], [0.96, 11.93, 43.43], [3.56, 11.93, 41.62], [0.96, 11.93, 39.78], [3.55, 11.99, 37.93], [0.98, 11.88, 36.0], [3.6, 11.83, 34.3], [-4.24, 6.67, 47.06], [-1.65, 6.68, 45.4], [-4.25, 6.67, 43.43], [-1.64, 6.68, 41.62], [-4.25, 6.68, 39.78], [-1.7, 6.74, 37.84], [-4.25, 6.63, 35.97], [-1.57, 6.12, 34.33]], "relaxed_positions_A": [[-3.91, 7.72, 6.7], [-0.01, 2.42, 6.78], [-1.89, 13.03, 7.43], [1.89, 5.15, 7.43], [0.0, 6.53, 7.91], [-3.91, 10.5, 8.77], [-2.02, 9.11, 9.28], [-5.8, 9.11, 9.28], [3.9, 6.13, 10.07], [-0.0, 3.98, 10.27], [0.0, 0.0, 11.94], [-3.9, 10.1, 12.16], [2.03, 5.16, 12.86], [-2.03, 13.04, 12.86], [3.9, 6.56, 13.39], [0.0, 2.62, 14.21], [-5.94, 9.1, 14.74], [-1.87, 9.1, 14.74], [0.0, 6.16, 15.44], [3.9, 3.94, 15.66], [-3.9, 7.88, 17.35], [0.0, 2.22, 17.57], [-1.87, 13.04, 18.27], [1.87, 5.16, 18.27], [0.0, 6.56, 18.8], [-3.9, 10.5, 19.62], [-2.03, 9.1, 20.15], [-5.77, 9.1, 20.15], [3.9, 6.16, 20.85], [0.0, 3.94, 21.07], [0.0, 0.0, 22.76], [-3.9, 10.1, 22.97], [2.03, 5.16, 23.68], [-2.03, 13.04, 23.68], [3.9, 6.56, 24.21], [0.0, 2.62, 25.03], [-5.94, 9.1, 25.55], [-1.87, 9.1, 25.55], [0.0, 6.16, 26.26], [3.9, 3.94, 26.48], [-3.95, 7.98, 28.14], [0.07, 2.18, 28.45], [-1.76, 13.19, 28.98], [1.84, 5.22, 29.05], [-0.01, 6.64, 29.56], [-3.31, 10.71, 30.15], [-0.48, 9.23, 34.04], [-5.16, 9.54, 31.18], [4.0, 5.96, 31.53], [-0.05, 3.99, 31.64], [3.9, 7.72, 6.7], [-0.01, 10.3, 6.78], [-1.89, 5.15, 7.43], [1.89, 13.03, 7.43], [0.0, 14.41, 7.91], [3.9, 10.5, 8.77], [5.79, 9.11, 9.28], [2.01, 9.11, 9.28], [-3.9, 6.13, 10.07], [-0.0, 11.86, 10.27], [0.0, 7.88, 11.94], [3.9, 10.1, 12.16], [2.03, 13.04, 12.86], [-2.03, 5.16, 12.86], [-3.9, 6.56, 13.39], [0.0, 10.5, 14.21], [1.87, 9.1, 14.74], [5.94, 9.1, 14.74], [0.0, 14.04, 15.44], [-3.9, 3.94, 15.66], [3.9, 7.88, 17.35], [0.0, 10.1, 17.57], [-1.87, 5.16, 18.27], [1.87, 13.04, 18.27], [0.0, 14.44, 18.8], [3.9, 10.5, 19.62], [5.77, 9.1, 20.15], [2.03, 9.1, 20.15], [-3.9, 6.16, 20.85], [0.0, 11.82, 21.07], [0.0, 7.88, 22.76], [3.9, 10.1, 22.97], [2.03, 13.04, 23.68], [-2.03, 5.16, 23.68], [-3.9, 6.56, 24.21], [0.0, 10.5, 25.03], [1.87, 9.1, 25.55], [5.94, 9.1, 25.55], [0.0, 14.04, 26.26], [-3.9, 3.94, 26.48], [3.93, 7.91, 28.14], [-0.1, 10.07, 28.37], [-1.93, 5.31, 29.09], [1.98, 13.02, 29.02], [0.18, 14.46, 29.61], [4.11, 10.47, 30.54], [5.9, 9.04, 31.24], [2.19, 9.07, 30.9], [-4.08, 6.34, 31.7], [-0.02, 11.69, 31.6], [0.8, 6.53, 47.09], [3.4, 6.54, 45.43], [0.8, 6.53, 43.45], [3.4, 6.54, 41.65], [0.8, 6.54, 39.8], [3.37, 6.58, 38.04], [0.61, 7.21, 35.77], [3.41, 6.52, 34.78], [3.4, 9.16, 47.09], [6.0, 9.16, 45.43], [3.4, 9.16, 43.45], [6.0, 9.16, 41.65], [3.4, 9.16, 39.8], [6.16, 9.14, 38.08], [3.65, 9.18, 36.34], [6.04, 9.15, 34.14], [-1.8, 3.9, 47.09], [0.79, 3.91, 45.43], [-1.81, 3.91, 43.45], [0.8, 3.91, 41.65], [-1.81, 3.91, 39.8], [0.77, 3.96, 38.07], [-1.68, 3.79, 36.2], [0.85, 4.33, 34.76], [3.4, 3.9, 47.09], [-1.81, 11.79, 45.43], [3.4, 3.91, 43.45], [-1.81, 11.79, 41.65], [3.4, 3.91, 39.8], [-1.69, 11.74, 37.89], [3.34, 4.0, 36.31], [-2.05, 12.14, 34.46], [6.0, 6.53, 47.09], [0.79, 14.42, 45.43], [6.0, 6.53, 43.45], [0.8, 14.42, 41.65], [6.0, 6.54, 39.8], [0.8, 14.4, 38.04], [6.21, 6.62, 36.16], [0.8, 14.14, 34.43], [0.8, 1.28, 47.09], [-4.41, 9.16, 45.43], [0.8, 1.28, 43.45], [-4.41, 9.16, 41.65], [0.8, 1.28, 39.8], [-4.5, 9.12, 38.1], [0.99, 1.26, 35.9], [-4.62, 10.1, 33.8], [-1.8, 9.16, 47.09], [0.79, 9.16, 45.43], [-1.81, 9.16, 43.45], [0.8, 9.16, 41.65], [-1.81, 9.16, 39.8], [0.78, 9.18, 38.08], [-2.45, 9.15, 35.96], [2.52, 9.12, 33.59], [0.8, 11.78, 47.09], [3.4, 11.79, 45.43], [0.8, 11.79, 43.45], [3.4, 11.79, 41.65], [0.8, 11.79, 39.8], [3.34, 11.77, 38.0], [0.68, 11.26, 35.76], [3.5, 11.77, 34.48], [-4.41, 6.53, 47.09], [-1.81, 6.54, 45.43], [-4.41, 6.53, 43.45], [-1.81, 6.54, 41.65], [-4.41, 6.54, 39.8], [-1.75, 6.61, 37.91], [-4.53, 6.32, 36.21], [-1.97, 6.15, 34.49]], "largest_force_eV_per_A": 0.054}, "notes_on_the_results": {"warnings": ["The Fermi level has reached r²SCAN's own conduction band, whose carriers hold it back, so the barriers are less sure. The edges are read just behind the relaxed atoms.", "The joined cell has rearranged, moving an atom of Se in Rb₂Se₃ by 3.4 Å and an atom of Hg in TbHg by 1.9 Å, and another search could end elsewhere.", "The crystals have begun to react or mix, and the values include that. These atoms have lost at least half of their shortest bonds to their own crystal, and are bonded to the other: 1 Se of Rb₂Se₃ (from Se to Tb)."]}, "run_times": ["structure search with the learned potential PET-MAD and D3 (172 atoms): 295 s on 16 vCPUs (AMD EPYC).", "r²SCAN+rVV10 potentials and edges of a bulk crystal in our DFT code (10 atoms): 10 s on 16 vCPUs (AMD EPYC).", "HSE06 band edges of a bulk crystal in our DFT code (10 atoms): 28 s on 16 vCPUs (AMD EPYC).", "r²SCAN+rVV10 relaxation of a slab in our DFT code, 2 runs (172 atoms): 2,058 to 4,070 s each on 60 vCPUs (AMD EPYC, Intel Xeon).", "r²SCAN+rVV10 single point of a slab in our DFT code (172 atoms): 6,817 s on 60 vCPUs (Intel Xeon).", "r²SCAN+rVV10 relaxation of a slab in our DFT code (100 atoms): 114 s on 16 vCPUs (AMD EPYC).", "r²SCAN+rVV10 single point of a slab in our DFT code (100 atoms): 210 s on 16 vCPUs (AMD EPYC).", "r²SCAN+rVV10 relaxation of a slab in our DFT code (72 atoms): 246 s on 16 vCPUs (AMD EPYC).", "r²SCAN+rVV10 single point of a slab in our DFT code (72 atoms): 634 s on 16 vCPUs (AMD EPYC)."]}